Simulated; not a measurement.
{"material": "Fd-3m LaPt₂(111) on P2₁2₁2₁ ZnO₂H₂(010)", "family": "metals on semiconductors and insulators", "design": {"substrate": "ZnO2H2", "film": "LaPt2", "fit": 1}, "method": "One abrupt interface between two stoichiometric slabs in vacuum, at 0 K, with the film strained to the substrate. Indices are on the axes of each space group's standard setting. Each crystal was relaxed beforehand in r²SCAN+rVV10 in VASP. The learned potential PET-MAD ranked its faces and endings, and with D3 chose the arrangement, and but for magnetic metals and some other magnets set the film's thinning and inner displacements and each slab's far face, which DFT holds as they are. r²SCAN+rVV10 in our DFT code (PAW, 480 eV, dipole correction) relaxed up to 6 Å on each side of the interface, and the same atoms of each slab alone, for up to three pairs of endings. The values are those of the pair with the highest work of separation less the cost of its two cuts, which is the potential's less what the bare slabs gain in DFT. Band edges are those of the unstrained bulk crystals in HSE06, plus any spin–orbit shift from r²SCAN in VASP, lined up by the atoms' potentials in each slab's middle, and followed to the interface along any field there.", "check_against_measurements": {"summary": "The barriers were compared with published measurements on 249 pairs, whatever face was measured and with a pair's two barriers related by its measured gap, and were 0.45 eV off for electrons and 0.53 for holes (root mean square), with the largest misses on wide gaps. Their differences between two substrates under one metal beat predicting none, though for electrons only narrowly without the gaps of over 5 eV, but those between two metals on one substrate didn't: they were 0.44 eV off against 0.38, though 70% of those measured at 0.2 eV or more had the right sign. The works were compared with those of 62 pairs, mostly from liquid drops on ceramics or glass and then raised by 28% (the median by which the solid metals' calculated surface energies exceed their liquids' measured surface tensions), and were 0.76 J/m² too high on average, most of all on nitrides, SiC and diamond, and their differences were worse than predicting none (1.04 against 0.54 J/m²). The dipole is unchecked. Where two metals' barriers were calculated to differ by 0.65 eV or more, the measured difference was typically a third of that, so a ranking of metals is the calculation's, and may not hold in real contacts. The 25 electron barriers that were calculated at 0.6 eV or less, with 1.5 eV or more for holes, were 0.5 eV too low on average. About a fifth of the library was added after this comparison: most of its magnets, ordered alloys and semimetals, every crystal of over 24 atoms, and those with Pr, Nd or a noble gas. Eleven electron barriers with those metals, seven of them Cr's, were then 0.77 eV off, or 0.43 without Cr on BN, which was 2.2 eV too low. Three more were stopped unfinished.", "properties": {"electron barrier": {"bar": "missed, with an error in a change of substrate of 0.63 eV, against a bar of 0.40 and 1.31 for predicting no change", "least_change_taken_as_resolved": "0.65 eV"}, "hole barrier": {"bar": "missed, with an error in a change of substrate of 0.80 eV, against a bar of 0.40 and 1.71 for predicting no change", "least_change_taken_as_resolved": "0.8 eV"}}, "failed": {"a barrier's change between two metals on one substrate": "an error of 0.44 eV, against a bar of 0.40 and 0.38 for predicting no change", "work of separation": "an error in a change of 1.04 J/m², against a bar of 0.45 and 0.54 for predicting no change"}}, "known_limit": "Against measurements of liquid metals on crystals with a gap, this method's works of separation did worse than predicting no change. They are those of ideal, clean faces, and can be many times the measured ones, above all on diamond, SiC and nitrides.", "warnings": ["Nothing tests how far the two crystals would react in time, or whether this interface could be grown. Other faces, endings or oxygen contents can give very different values."], "caution": "Some of these results are doubtful; see the notes after them.", "substrate": {"formula": "ZnO2H2", "space_group": "P2_12_12_1", "lattice_lengths_A": [4.765, 5.058, 8.44], "face": "(010)", "cells_in_the_ending": 1, "outer_planes_before_relaxing": "ZnOH₂, O at 0.4 Å, ZnOH₂ at 1.1 Å, O at 1.4 Å", "on_the_relaxed_bare_face": "each element's outermost atom lies at a depth of 0.0 Å for O, 0.0 Å for H and 0.6 Å for Zn", "hse06_gap_eV": 4.92, "r2scan_rvv10_gap_without_spin_orbit_coupling_eV": 3.35, "spin_orbit_coupling_included": true, "bare_ionisation_energy_eV": 8.09, "bare_electron_affinity_eV": 3.16}, "film": {"formula": "LaPt2", "space_group": "Fd-3m", "lattice_lengths_A": [7.801, 7.801, 7.801], "face": "(111)", "cells_in_the_ending": 1, "outer_planes_before_relaxing": "La, Pt₃ at 1.7 Å", "on_the_relaxed_bare_face": "each element's outermost atom lies at a depth of 0.0 Å for La and 2.2 Å for Pt", "note": "The lattice lengths are the unstrained crystal's, and the bare levels the strained film's.", "bare_work_function_eV": 2.59}, "fit": "3 cells of LaPt₂(111) on 2 of ZnO₂H₂(010), with [11-2] along [100], in 80.4 Å² and 214 atoms; the film is strained by +2.0% and −0.2% in the plane and −0.6% along its normal", "values": {"electron_barrier_eV": 0.25, "hole_barrier_eV": 4.67, "work_of_separation_J_per_m2": 2.21, "shortest_distance_across_A": 2.43, "interface_dipole_eV": -0.83}, "standard_errors": {"electron_barrier_eV": 0.2, "hole_barrier_eV": 0.2, "interface_dipole_eV": 0.2}, "definitions": {"electron_barrier_eV": "The substrate's conduction edge less the Fermi level.", "hole_barrier_eV": "The Fermi level less the substrate's valence edge.", "work_of_separation_J_per_m2": "The energy to part the interface into two relaxed slabs, with the film still strained.", "shortest_distance_across_A": "The shortest distance between an atom of the substrate and one of the film.", "interface_dipole_eV": "How far joining raises the film's levels against the substrate's, from where a common vacuum level puts them.", "standard_errors": "Rough allowances for tied endings, a field in a slab, charge in r²SCAN's bands or a semimetal's gap on the k-mesh. They aren't statistical, and leave out the method's own error."}, "search": ["the learned potential PET-MAD, with D3's dispersion, relaxed 48 placings of 3 pairs of endings, and has a work of separation of 2.39 J/m² for this one", "ZnO₂H₂ ends, before relaxing and in one cell of its face, in ZnOH₂, O at 0.4 Å, ZnOH₂ at 1.1 Å, O at 1.4 Å", "LaPt₂ ends, before relaxing and in one cell of its face, in La, Pt₃ at 1.7 Å"], "other_endings": ["in the same DFT with LaPt₂ ending in La, Pt at 0.6 Å, La at 1.1 Å, Pt₃ at 2.8 Å, which ranks 0.33 J/m² behind: electron barrier 0.29 eV, hole barrier 4.63 eV, dipole −0.03 eV and work of separation 1.94 J/m², with a bare work function of 3.43 eV for LaPt₂ and Pt–H nearest across (its joined cell's furthest atom, of H, moved 2.76 Å; less sure, for charge in r²SCAN's own bands and a rearranged joined cell)", "in the same DFT with LaPt₂ ending in Pt, La at 0.6 Å, Pt₃ at 2.3 Å, which ranks 0.54 J/m² behind: electron barrier 0.86 eV, hole barrier 4.06 eV, dipole −0.21 eV and work of separation 1.67 J/m², with a bare work function of 3.82 eV for LaPt₂ and Pt–O nearest across (its joined cell's furthest atom, of H, moved 1.34 Å; less sure, for a rearranged joined cell)"], "bonding": "shortest distance across 2.43 Å (La–O, the film's atom first); contacts within 1.17 times their covalent radii and 0.7 Å of both atoms' shortest: La–O 12.4 per nm² at 2.43–2.76 Å, Pt–Zn 7.5 per nm² at 2.44–2.72 Å, La–H 1.2 per nm² at 2.73 Å", "structure": {"cell_A": [[-9.531, 0.0, 0.0], [-4.765, -8.44, 0.0], [0.0, 0.0, 48.0]], "symbols": "O H Zn H O O H Zn H O O H Zn H O O H Zn H O O H Zn H O O H Zn H O O H Zn H O O H Zn H O O H Zn H O O H Zn H O O H Zn H O O H Zn H O O H Zn H O O H Zn H O O H Zn H O O H Zn H O O H Zn H O O H Zn H O O H Zn H O O H Zn H O O H Zn H O O H Zn H O O H Zn H O O H Zn H O O H Zn H O O H Zn H O O H Zn H O O H Zn H O O H Zn H O O H Zn H O O H Zn H O O H Zn H O Pt La Pt Pt Pt La Pt La Pt Pt Pt La Pt La Pt Pt Pt La Pt La Pt Pt Pt La Pt La Pt Pt Pt La Pt La Pt Pt Pt La Pt La Pt Pt Pt La Pt La Pt Pt Pt La Pt La Pt Pt Pt La", "substrate_atoms": 160, "positions_from_the_learned_potential_A": [[-8.97, -0.67, 7.31], [-4.94, -1.4, 7.36], [-5.01, -7.58, 7.91], [-8.8, -5.26, 7.64], [-6.12, -2.29, 7.62], [-8.82, -5.96, 8.31], [-5.83, -2.88, 8.34], [-7.45, -1.2, 8.37], [-7.32, -7.01, 8.52], [-6.7, -7.73, 8.74], [-5.27, -3.52, 9.99], [-9.33, -2.83, 10.05], [-9.18, -5.23, 10.12], [-6.02, -7.15, 10.25], [-7.95, -1.85, 10.19], [-5.59, -6.58, 10.92], [-8.31, -1.23, 10.86], [-6.8, -3.12, 11.12], [-6.94, -5.55, 11.17], [-7.66, -4.89, 11.28], [-8.99, -0.69, 12.45], [-4.94, -1.36, 12.58], [-5.11, -7.39, 12.61], [-8.32, -5.5, 12.75], [-6.29, -2.35, 12.82], [-8.67, -6.1, 13.46], [-5.93, -2.94, 13.53], [-7.49, -1.05, 13.67], [-7.33, -7.08, 13.71], [-6.6, -7.75, 13.83], [-5.31, -3.53, 14.98], [-9.35, -2.86, 15.11], [-9.19, -5.27, 15.14], [-5.98, -7.16, 15.28], [-8.01, -1.88, 15.35], [-5.63, -6.57, 15.99], [-8.36, -1.28, 16.06], [-6.8, -3.17, 16.2], [-6.97, -5.58, 16.24], [-7.69, -4.91, 16.36], [-8.99, -0.69, 17.51], [-4.94, -1.36, 17.63], [-5.11, -7.39, 17.67], [-8.32, -5.5, 17.81], [-6.29, -2.35, 17.88], [-8.67, -6.1, 18.52], [-5.93, -2.94, 18.59], [-7.49, -1.05, 18.73], [-7.33, -7.08, 18.77], [-6.6, -7.75, 18.89], [-5.31, -3.53, 20.04], [-9.35, -2.86, 20.16], [-9.19, -5.27, 20.2], [-5.98, -7.16, 20.34], [-8.01, -1.88, 20.41], [-5.63, -6.57, 21.05], [-8.36, -1.28, 21.12], [-6.8, -3.17, 21.26], [-6.97, -5.58, 21.29], [-7.69, -4.91, 21.45], [-9.02, -0.83, 22.71], [-4.95, -1.51, 22.96], [-5.09, -7.51, 22.61], [-8.36, -5.59, 22.74], [-6.55, -2.64, 23.18], [-8.7, -6.21, 23.45], [-6.84, -3.45, 23.63], [-7.59, -1.15, 23.99], [-7.27, -7.17, 23.71], [-6.57, -7.84, 23.84], [-4.94, -3.53, 25.33], [-9.28, -3.09, 25.63], [-8.95, -5.54, 25.2], [-5.45, -7.5, 25.2], [-7.96, -1.33, 25.9], [-5.01, -7.0, 25.91], [-7.4, -1.99, 26.36], [-6.9, -4.45, 27.68], [-6.5, -6.28, 26.06], [-7.35, -5.81, 26.31], [-4.21, -0.67, 7.31], [-9.71, -1.4, 7.36], [-9.77, -7.58, 7.91], [-4.04, -5.26, 7.64], [-1.36, -2.29, 7.62], [-4.05, -5.96, 8.31], [-10.6, -2.88, 8.34], [-2.69, -1.2, 8.37], [-12.09, -7.01, 8.52], [-11.47, -7.73, 8.74], [-10.04, -3.52, 9.99], [-4.57, -2.83, 10.05], [-4.42, -5.23, 10.12], [-10.79, -7.15, 10.25], [-3.18, -1.85, 10.19], [-10.35, -6.58, 10.92], [-3.54, -1.23, 10.86], [-2.04, -3.12, 11.12], [-11.7, -5.55, 11.17], [-2.9, -4.89, 11.28], [-4.22, -0.69, 12.45], [-9.71, -1.36, 12.58], [-9.87, -7.39, 12.61], [-3.55, -5.5, 12.75], [-1.52, -2.35, 12.82], [-3.9, -6.1, 13.46], [-10.7, -2.94, 13.53], [-2.73, -1.05, 13.67], [-12.09, -7.08, 13.71], [-11.37, -7.75, 13.83], [-10.07, -3.53, 14.98], [-4.59, -2.86, 15.11], [-4.42, -5.27, 15.14], [-10.75, -7.16, 15.28], [-3.25, -1.88, 15.35], [-10.39, -6.57, 15.99], [-3.6, -1.28, 16.06], [-2.04, -3.17, 16.2], [-11.73, -5.58, 16.24], [-2.93, -4.91, 16.36], [-4.22, -0.69, 17.51], [-9.71, -1.36, 17.63], [-9.87, -7.39, 17.67], [-3.55, -5.5, 17.81], [-1.52, -2.35, 17.88], [-3.9, -6.1, 18.52], [-10.7, -2.94, 18.59], [-2.73, -1.05, 18.73], [-12.09, -7.08, 18.77], [-11.37, -7.75, 18.89], [-10.07, -3.53, 20.04], [-4.59, -2.86, 20.16], [-4.42, -5.27, 20.2], [-10.75, -7.16, 20.34], [-3.25, -1.88, 20.41], [-10.39, -6.57, 21.05], [-3.6, -1.28, 21.12], [-2.04, -3.17, 21.26], [-11.73, -5.58, 21.29], [-2.91, -4.89, 21.4], [-4.28, -0.82, 22.84], [-9.76, -1.47, 22.85], [-9.93, -7.52, 22.65], [-3.51, -5.57, 22.67], [-1.69, -2.49, 23.13], [-3.84, -6.18, 23.39], [-10.95, -3.19, 23.73], [-2.74, -1.09, 24.06], [-12.11, -7.19, 23.74], [-11.41, -7.86, 23.94], [-9.83, -3.89, 25.72], [-5.32, -3.06, 24.57], [-4.41, -5.34, 24.98], [-10.4, -7.44, 25.23], [-2.89, -1.08, 26.08], [-10.08, -7.02, 26.06], [-1.96, -1.01, 26.36], [-9.94, -4.15, 27.72], [-11.54, -5.09, 25.93], [-12.43, -5.15, 26.31], [-5.22, -7.32, 40.69], [-2.07, -1.69, 40.37], [-9.22, -5.9, 38.49], [-6.83, -7.29, 38.49], [-4.44, -0.28, 38.49], [-2.06, -1.67, 36.86], [-8.43, -7.3, 36.29], [-5.27, -7.3, 35.74], [-2.89, -0.27, 34.08], [-10.04, -1.68, 34.07], [-7.66, -5.9, 34.07], [-5.18, -7.49, 32.38], [-2.09, -1.71, 31.87], [-8.52, -7.28, 31.38], [-11.12, -3.09, 29.59], [-3.8, -1.5, 29.78], [-1.43, -0.2, 29.64], [-8.42, -7.53, 27.83], [-5.22, -1.69, 40.69], [-6.84, -4.5, 40.37], [-9.22, -0.28, 38.49], [-6.83, -1.66, 38.49], [-9.2, -3.09, 38.49], [-6.83, -4.49, 36.86], [-8.43, -1.67, 36.29], [-5.27, -1.68, 35.74], [-7.66, -3.08, 34.08], [-5.27, -4.49, 34.07], [-7.66, -0.27, 34.07], [-5.5, -1.71, 32.38], [-6.9, -4.43, 31.85], [-8.5, -1.77, 30.24], [-6.11, -5.98, 29.7], [-8.5, -4.68, 29.66], [-5.98, -3.08, 29.49], [-12.42, -7.54, 27.03], [-9.98, -4.51, 40.69], [-11.6, -7.31, 40.37], [-4.46, -3.09, 38.49], [-11.59, -4.48, 38.49], [-4.44, -5.9, 38.49], [-11.59, -7.3, 36.86], [-3.67, -4.48, 36.29], [-10.03, -4.49, 35.74], [-12.42, -5.9, 34.08], [-10.04, -7.3, 34.07], [-2.89, -3.08, 34.07], [-10.04, -4.33, 32.36], [-11.61, -7.3, 31.83], [-3.78, -4.52, 31.07], [-6.09, -0.21, 29.48], [-13.32, -7.3, 29.7], [-10.91, -5.91, 29.55], [-3.71, -3.06, 27.36]], "relaxed_positions_A": [[-8.97, -0.67, 7.31], [-4.94, -1.4, 7.36], [-5.01, -7.58, 7.91], [-8.8, -5.26, 7.64], [-6.12, -2.29, 7.62], [-8.82, -5.96, 8.31], [-5.83, -2.88, 8.34], [-7.45, -1.2, 8.37], [-7.32, -7.01, 8.52], [-6.7, -7.73, 8.74], [-5.27, -3.52, 9.99], [-9.33, -2.83, 10.05], [-9.18, -5.23, 10.12], [-6.02, -7.15, 10.25], [-7.95, -1.85, 10.19], [-5.59, -6.58, 10.92], [-8.31, -1.23, 10.86], [-6.8, -3.12, 11.12], [-6.94, -5.55, 11.17], [-7.66, -4.89, 11.28], [-8.99, -0.69, 12.45], [-4.94, -1.36, 12.58], [-5.11, -7.39, 12.61], [-8.32, -5.5, 12.75], [-6.29, -2.35, 12.82], [-8.67, -6.1, 13.46], [-5.93, -2.94, 13.53], [-7.49, -1.05, 13.67], [-7.33, -7.08, 13.71], [-6.6, -7.75, 13.83], [-5.31, -3.53, 14.98], [-9.35, -2.86, 15.11], [-9.19, -5.27, 15.14], [-5.98, -7.16, 15.28], [-8.01, -1.88, 15.35], [-5.63, -6.57, 15.99], [-8.36, -1.28, 16.06], [-6.8, -3.17, 16.2], [-6.97, -5.58, 16.24], [-7.69, -4.91, 16.36], [-8.99, -0.69, 17.51], [-4.94, -1.36, 17.63], [-5.11, -7.39, 17.67], [-8.32, -5.5, 17.81], [-6.29, -2.35, 17.88], [-8.67, -6.1, 18.52], [-5.93, -2.94, 18.59], [-7.49, -1.05, 18.73], [-7.33, -7.08, 18.77], [-6.6, -7.75, 18.89], [-5.31, -3.53, 20.04], [-9.35, -2.86, 20.16], [-9.19, -5.27, 20.2], [-5.98, -7.16, 20.34], [-8.01, -1.88, 20.41], [-5.63, -6.57, 21.05], [-8.36, -1.28, 21.12], [-6.8, -3.17, 21.26], [-6.97, -5.58, 21.29], [-7.69, -4.91, 21.41], [-9.03, -0.85, 22.68], [-4.93, -1.55, 22.94], [-5.11, -7.53, 22.64], [-8.35, -5.6, 22.77], [-6.6, -2.67, 23.18], [-8.69, -6.23, 23.46], [-6.92, -3.48, 23.61], [-7.6, -1.14, 24.0], [-7.28, -7.22, 23.74], [-6.58, -7.89, 23.85], [-4.72, -3.45, 25.17], [-9.44, -3.14, 25.6], [-8.96, -5.58, 25.24], [-5.46, -7.5, 25.23], [-7.98, -1.25, 25.89], [-5.0, -6.94, 25.88], [-7.55, -1.97, 26.38], [-7.01, -4.3, 27.66], [-6.47, -6.21, 26.08], [-7.34, -5.79, 26.32], [-4.21, -0.67, 7.31], [-9.71, -1.4, 7.36], [-9.77, -7.58, 7.91], [-4.04, -5.26, 7.64], [-1.36, -2.29, 7.62], [-4.05, -5.96, 8.31], [-10.6, -2.88, 8.34], [-2.69, -1.2, 8.37], [-12.09, -7.01, 8.52], [-11.47, -7.73, 8.74], [-10.04, -3.52, 9.99], [-4.57, -2.83, 10.05], [-4.42, -5.23, 10.12], [-10.79, -7.15, 10.25], [-3.18, -1.85, 10.19], [-10.35, -6.58, 10.92], [-3.54, -1.23, 10.86], [-2.04, -3.12, 11.12], [-11.7, -5.55, 11.17], [-2.9, -4.89, 11.28], [-4.22, -0.69, 12.45], [-9.71, -1.36, 12.58], [-9.87, -7.39, 12.61], [-3.55, -5.5, 12.75], [-1.52, -2.35, 12.82], [-3.9, -6.1, 13.46], [-10.7, -2.94, 13.53], [-2.73, -1.05, 13.67], [-12.09, -7.08, 13.71], [-11.37, -7.75, 13.83], [-10.07, -3.53, 14.98], [-4.59, -2.86, 15.11], [-4.42, -5.27, 15.14], [-10.75, -7.16, 15.28], [-3.25, -1.88, 15.35], [-10.39, -6.57, 15.99], [-3.6, -1.28, 16.06], [-2.04, -3.17, 16.2], [-11.73, -5.58, 16.24], [-2.93, -4.91, 16.36], [-4.22, -0.69, 17.51], [-9.71, -1.36, 17.63], [-9.87, -7.39, 17.67], [-3.55, -5.5, 17.81], [-1.52, -2.35, 17.88], [-3.9, -6.1, 18.52], [-10.7, -2.94, 18.59], [-2.73, -1.05, 18.73], [-12.09, -7.08, 18.77], [-11.37, -7.75, 18.89], [-10.07, -3.53, 20.04], [-4.59, -2.86, 20.16], [-4.42, -5.27, 20.2], [-10.75, -7.16, 20.34], [-3.25, -1.88, 20.41], [-10.39, -6.57, 21.05], [-3.6, -1.28, 21.12], [-2.04, -3.17, 21.26], [-11.73, -5.58, 21.29], [-2.91, -4.9, 21.37], [-4.25, -0.87, 22.83], [-9.76, -1.5, 22.82], [-9.89, -7.55, 22.65], [-3.52, -5.6, 22.65], [-1.69, -2.51, 23.12], [-3.84, -6.21, 23.36], [-10.92, -3.22, 23.72], [-2.76, -1.15, 24.11], [-12.09, -7.19, 23.7], [-11.39, -7.88, 23.88], [-9.95, -3.97, 25.67], [-5.32, -3.04, 24.53], [-4.37, -5.31, 24.95], [-10.39, -7.52, 25.24], [-2.89, -1.11, 26.13], [-10.03, -7.11, 26.07], [-1.96, -1.09, 26.44], [-9.97, -4.17, 27.76], [-11.57, -4.85, 25.87], [-12.39, -5.18, 26.28], [-5.23, -7.29, 40.7], [-2.08, -1.65, 40.39], [-9.24, -5.87, 38.5], [-6.84, -7.26, 38.5], [-4.45, -0.24, 38.5], [-2.07, -1.64, 36.88], [-8.45, -7.26, 36.3], [-5.28, -7.27, 35.76], [-2.91, -0.24, 34.09], [-10.05, -1.64, 34.09], [-7.67, -5.86, 34.09], [-5.19, -7.44, 32.43], [-2.1, -1.69, 31.88], [-8.51, -7.22, 31.38], [-11.12, -3.02, 29.58], [-3.77, -1.45, 29.77], [-1.42, -0.12, 29.7], [-8.37, -7.52, 27.85], [-5.23, -1.66, 40.7], [-6.85, -4.47, 40.39], [-9.24, -0.24, 38.5], [-6.84, -1.63, 38.5], [-9.22, -3.06, 38.5], [-6.84, -4.45, 36.88], [-8.45, -1.64, 36.3], [-5.28, -1.64, 35.76], [-7.67, -3.05, 34.09], [-5.29, -4.46, 34.09], [-7.67, -0.24, 34.09], [-5.49, -1.68, 32.4], [-6.9, -4.43, 31.87], [-8.52, -1.76, 30.27], [-6.04, -5.88, 29.65], [-8.48, -4.69, 29.67], [-5.97, -3.04, 29.52], [-12.41, -7.51, 27.07], [-10.0, -4.47, 40.7], [-11.61, -7.28, 40.39], [-4.47, -3.06, 38.5], [-11.61, -4.44, 38.5], [-4.45, -5.87, 38.5], [-11.61, -7.27, 36.88], [-3.68, -4.45, 36.3], [-10.05, -4.46, 35.76], [-12.44, -5.86, 34.09], [-10.05, -7.27, 34.09], [-2.91, -3.05, 34.09], [-10.05, -4.31, 32.38], [-11.61, -7.25, 31.85], [-3.77, -4.46, 31.12], [-6.08, -0.18, 29.57], [-13.31, -7.25, 29.72], [-10.91, -5.87, 29.58], [-3.78, -3.11, 27.38]], "largest_force_eV_per_A": 0.058}, "notes_on_the_results": {"warnings": ["The Fermi level has reached r²SCAN's own conduction band, whose carriers hold it back, so the barriers are less sure. The edges are read just behind the relaxed atoms.", "The joined cell has rearranged, moving an atom of Zn in ZnO₂H₂ by 2.4 Å and an atom of La in LaPt₂ by 2.8 Å, and another search could end elsewhere.", "The crystals have begun to react or mix, and the values include that. These atoms have lost at least half of their shortest bonds to their own crystal, and are bonded to the other: 2 Zn of ZnO₂H₂ (from O to Pt).", "Alone, the slab of LaPt₂ has rearranged, moving an atom of La by 3.3 Å. Its bare levels are that slab's, and the work is measured against it."]}, "run_times": ["structure search with the learned potential PET-MAD and D3 (214 atoms): 1,374 s on 16 vCPUs (AMD EPYC).", "r²SCAN+rVV10 potentials and edges of a bulk crystal in our DFT code (20 atoms): 7 s on 16 vCPUs (AMD EPYC).", "HSE06 band edges of a bulk crystal in our DFT code (20 atoms): 19 s on 16 vCPUs (AMD EPYC).", "r²SCAN+rVV10 relaxation of a slab in our DFT code, 6 runs (54 to 214 atoms): 75 to 671 s each on 16 vCPUs (AMD EPYC, Intel Xeon).", "r²SCAN+rVV10 single point of a slab in our DFT code, 6 runs (54 to 214 atoms): 58 to 420 s each on 16 vCPUs (AMD EPYC, Intel Xeon).", "r²SCAN+rVV10 relaxation of a slab in our DFT code (54 atoms): 180 s on 16 vCPUs (AMD EPYC).", "r²SCAN+rVV10 single point of a slab in our DFT code (54 atoms): 404 s on 16 vCPUs (Intel Xeon)."]}